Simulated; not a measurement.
{"formula": "Cs2NbI4Cl2", "space_group": "I4/mmm", "property": "Bader charges", "method": {"name": "r²SCAN+rVV10, with Bader's analysis of the density", "program": "our DFT code", "known_error": "In our tests on over 100 crystals, our DFT code's and VASP's mean charges of an element differed by 0.01 e in the median, and by about 0.3 e at most, in perchlorates, where our DFT code's match a calculation with all the electrons."}, "notes": ["A Bader charge is not an oxidation state: in a salt it's usually smaller, and in an alloy it also counts how the atoms share the space.", "Our own script averages the atoms' charges, and gives any maximum of the density on a bond between two like atoms of a non-metal or metalloid to those atoms.", "The values leave out spin–orbit coupling.", "The remaining notes are on the crystal's structure and ground state.", "Without a U, the gap in r²SCAN+rVV10 of a compound with moments on an open d shell can be several times too narrow.", "r²SCAN+rVV10 can choose the wrong magnetic order, or give one to a crystal that really has none."], "values": {"mean_charges_e": {"Cs": 0.83, "Nb": 1.88, "I": -0.57, "Cl": -0.62}, "mean_basin_volumes_Å3": {"Cs": 38.5, "Nb": 14.2, "I": 48.1, "Cl": 33.3}}, "structure": {"cell": {"a": 8.246, "c": 10.326}, "sites": [["Cs", "4d", 0, 0.5, 0.25], ["Nb", "2a", 0, 0, 0], ["I", "8h", 0.2443, 0.2443, 0], ["Cl", "4e", 0, 0, 0.2289]], "relaxed_in": "r²SCAN+rVV10", "starting_structure": "a guess, made by putting other elements into another crystal's structure, and relaxing or resizing it with learned potentials"}, "ground_state": {"method": "r²SCAN+rVV10", "program": "our DFT code", "energy_above_hull_meV_per_atom": 1, "magnetic_order": "antiferromagnetic"}, "run_times": {"this_property": ["Our DFT code, r²SCAN+rVV10 single point with Bader charges (18 atoms, 64 k-points, spin-polarised): 45 s on 16 vCPUs (AMD EPYC)."]}}